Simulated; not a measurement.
{"formula": "Zr2TaAl", "space_group": "P4/mmm", "property": "plasma frequency and Fermi velocity", "method": {"name": "r²SCAN", "program": "The DFT code and BoltzTraP2 26.3.1", "known_error": "In our tests on 28 metals, its plasma frequencies missed the measured ones by 13% in the median and were mostly too high, most of all in the magnets Fe and FeSn, at 1.7 and 2.6 times the measured."}, "notes": ["BoltzTraP2 interpolated the bands from 224 irreducible k-points. The sums over the Fermi surface are at 300 K, without spin–orbit coupling. The plasma frequency is Drude's, unscreened. All electrons are taken to have one mean free path λ, which isn't calculated. Correlations that make electrons heavier are left out."], "values": {"plasma_frequency_eV": 4.26, "rms_fermi_velocity_1e5_m_per_s": 3.66, "resistivity_times_mean_free_path_1e-16_ohm_m2": 10.6, "lowest_plasma_frequency_eV": 2.62, "highest_plasma_frequency_eV": 4.88, "resistivity_times_mean_free_path_along_best_axis_1e-16_ohm_m2": 8.25, "resistivity_times_mean_free_path_along_worst_axis_1e-16_ohm_m2": 24.3}, "structure": {"cell": {"a": 3.495, "c": 6.532}, "sites": [["Zr", "2g", 0, 0, 0.2484], ["Ta", "1c", 0.5, 0.5, 0], ["Al", "1d", 0.5, 0.5, 0.5]], "relaxed_in": "r²SCAN", "starting_structure": "a guess, made by putting other elements into a known structure and scaling its cell"}, "ground_state": {"method": "r²SCAN", "program": "dft", "energy_above_hull_meV_per_atom": 125, "magnetic_order": "none"}, "notes_on_the_results": {"notes": ["The plasma frequency is 4.88 eV in the ab plane and 2.62 along c, with a root mean square of 4.26. On their own k-mesh, these sums have 1.04 states per eV and atom at the Fermi level.", "The resistivity times λ is 8.25 × 10⁻¹⁶ Ω m² in the ab plane and 24.3 along c, with a harmonic mean of 10.6."]}, "run_times": {"this_property": ["r²SCAN single point with band energies, 3 runs (4 atoms, 512 k-points): from 8 s (bands at 320 k-points) to 9 s (bands at 224 k-points) on 4 vCPUs (AMD EPYC), summing to 26 s.", "BoltzTraP2, band interpolation and Boltzmann transport, 2 runs (4 atoms, 4 bands): 3 s (105 irreducible k-points) and 3 s (224 irreducible k-points) on 4 vCPUs (Intel Xeon).", "Together these used 2.1 vCPU-minutes."]}}